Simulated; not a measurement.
{"formula": "Mg3Ni2Sn", "space_group": "Fd-3m", "property": "orbital make-up of the electronic states", "method": {"name": "r²SCAN, with Löwdin's projections of the states", "program": "our DFT code", "known_error": "In our tests on 61 crystals, our DFT code and VASP agreed within 0.05 eV on a centre and 1 point on a share nine times in ten, but another choice of orbitals often changes a share by 10 to 60% of itself, and typically moves a centre by 0.1 eV, or by 0.3 for an early metal's d and 0.7 for a metal's p."}, "notes": ["Our DFT code projects the states on free atoms' orbitals, made orthogonal by Löwdin's method, and our own script averages over energy, so counts and shares are approximate.", "A shell's centre is the mean energy of the middle 80% of its filled states, over all its element's atoms, and its marks are the means around their 10% and 90% points. Its count includes its share of the bonds, so a formally empty shell has one too.", "Energies are from the Fermi level, and states are counted down to −12 eV, or −17 for Sn 5s and Sn 5p. A shell may have gaps between its marks, so its centre is a mean and needn't be a level. Weight in a distant band can pull a mark far out, and the centre too.", "Densities of states are of both spins, and are converged to about 5%, except beside narrow peaks and in dips. Those at the Fermi level are averaged over about 0.1 eV, so beside a steep edge they take in its tail.", "The rest of the states lies in shells that aren't named, such as most elements' outer s, or in no orbital, as between the atoms. Most metals' empty p shells aren't projected on, so their neighbours' counts and shares take in part of that weight.", "These states are calculated without spin–orbit coupling, which would split Sn 5p."], "structure": {"origin_choice": 2, "cell": {"a": 11.759}, "sites": [["Mg", "48f", 0.4335, 0.125, 0.125], ["Ni", "32e", 0.2112, 0.2112, 0.2112], ["Sn", "16c", 0, 0, 0]], "relaxed_in": "r²SCAN", "starting_structure": "a guess, made by putting other elements into another crystal's structure, and relaxing or resizing it with learned potentials"}, "values": {"filled_shells": {"Ni 3d": {"electrons_per_atom": 9.1, "centre_eV": -1.72, "lower_mark_eV": -2.9, "upper_mark_eV": -0.9}, "Sn 5s": {"electrons_per_atom": 1.6, "centre_eV": -8.22, "lower_mark_eV": -10.0, "upper_mark_eV": -3.0}, "Sn 5p": {"electrons_per_atom": 3.6, "centre_eV": -3.75, "lower_mark_eV": -5.9, "upper_mark_eV": -0.8}}, "states_at_the_fermi_level_per_eV_per_atom": 0.48, "mean_states_per_eV_per_atom_in_ranges_from_the_fermi_level": {"−1.5 to 0 eV": 1.04, "−0.3 to 0 eV": 0.46, "0 to 0.3 eV": 0.37, "0 to 1.5 eV": 0.32}, "shares_at_the_fermi_level_percent": {"Ni 3d": 41, "Sn 5p": 23, "Sn 5s": 1, "the rest": 35}, "states_at_the_fermi_level_per_eV_per_atom_of_its_element": {"Ni 3d": 0.6, "Sn 5s": 0.04, "Sn 5p": 0.66}}, "ground_state": {"method": "r²SCAN", "program": "our DFT code", "energy_above_hull_meV_per_atom": 0, "magnetic_order": "none"}, "notes_on_the_results": {"notes": ["Within 1.5 eV of the Fermi level the density of states, per eV and atom and averaged over about 0.1 eV, is highest (2.98) at −1.35 eV. It stays above half of that from −2.12 to −1.18 eV, which reaches beyond those 1.5 eV. Within 1.5 eV of the Fermi level it is lowest (0.10) at +0.50 eV."]}, "run_times": {"this_property": ["Our DFT code, r²SCAN single point with density of states (24 atoms, 6×6×6 k-mesh, 10×10×10 k-mesh for the density of states): 59 s on 16 vCPUs (Intel Xeon)."]}}